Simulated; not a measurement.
{"formula": "RaCl2·2H2O", "space_group": "P2_1/c", "property": "Bader charges", "method": {"name": "r²SCAN, with Bader's analysis of the density", "program": "our DFT code", "known_error": "In our tests on over 100 crystals, our DFT code's and VASP's mean charges of an element differed by 0.01 e in the median, and by about 0.3 e at most, in perchlorates, where our DFT code's match a calculation with all the electrons."}, "notes": ["A Bader charge is not an oxidation state: in a salt it's usually smaller, and in an alloy it also counts how the atoms share the space.", "Our own script averages the atoms' charges, and gives any maximum of the density on a bond between two like atoms of a non-metal or metalloid to those atoms.", "The values leave out spin–orbit coupling.", "The remaining notes are on the crystal's structure and ground state.", "Nearly all the compounds of Ra from which the hull is built are copies of like elements' compounds, so a missing competing phase is likelier than usual.", "The gap in r²SCAN is typically 20 to 30% too narrow, by our tests."], "structure": {"cell": {"a": 6.863, "b": 11.072, "c": 9.882, "beta": 132.57}, "sites": [["Ra", "4e", 0.1028, 0.2132, 0.1484], ["O", "4e", 0.3124, 0.1459, 0.516], ["O", "4e", 0.4448, 0.6383, 0.5614], ["H", "4e", 0.2496, 0.0638, 0.5006], ["H", "4e", 0.4378, 0.6229, 0.4606], ["H", "4e", 0.511, 0.0606, 0.8765], ["H", "4e", 0.5052, 0.1362, 0.6055], ["Cl", "4e", 0.0804, 0.5813, 0.7136], ["Cl", "4e", 0.3375, 0.6029, 0.2033]], "relaxed_in": "r²SCAN", "starting_structure": "a guess, made by putting other elements into another crystal's structure, with its cell estimated from like compounds, by learned potentials and a fit to DFT's volumes"}, "values": {"mean_charges_e": {"Ra": 1.7, "O": -1.26, "H": 0.61, "Cl": -0.8}, "mean_basin_volumes_Å3": {"Ra": 29.2, "O": 17.6, "H": 2.1, "Cl": 32.7}}, "ground_state": {"method": "r²SCAN", "program": "our DFT code", "energy_above_hull_meV_per_atom": 0, "magnetic_order": "none"}, "run_times": {"this_property": ["Our DFT code, r²SCAN single point with Bader charges (36 atoms, 72 k-points): 30 s on 16 vCPUs (Intel Xeon)."]}}